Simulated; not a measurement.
{"formula": "BaCu5In", "space_group": "I-4m2", "property": "plasma frequency and Fermi velocity", "method": {"name": "r²SCAN", "program": "The DFT code and BoltzTraP2 26.3.1", "known_error": "In our tests on 28 metals, its plasma frequencies missed the measured ones by 13% in the median and were mostly too high, most of all in the magnets Fe and FeSn, at 1.7 and 2.6 times the measured."}, "notes": ["BoltzTraP2 interpolated the bands from 1063 irreducible k-points. The sums over the Fermi surface are at 300 K, without spin–orbit coupling. The plasma frequency is Drude's, unscreened. All electrons are taken to have one mean free path λ, which isn't calculated. Correlations that make electrons heavier are left out."], "values": {"plasma_frequency_eV": 4.32, "rms_fermi_velocity_1e5_m_per_s": 6.3, "resistivity_times_mean_free_path_1e-16_ohm_m2": 17.8, "lowest_plasma_frequency_eV": 4.21, "highest_plasma_frequency_eV": 4.37, "resistivity_times_mean_free_path_along_best_axis_1e-16_ohm_m2": 17.4, "resistivity_times_mean_free_path_along_worst_axis_1e-16_ohm_m2": 18.7}, "structure": {"cell": {"a": 6.718, "c": 5.349}, "sites": [["Ba", "2a", 0, 0, 0], ["Cu", "2c", 0, 0.5, 0.25], ["Cu", "8g", 0.317, 0.317, 0], ["In", "2d", 0, 0.5, 0.75]], "relaxed_in": "r²SCAN", "starting_structure": "a guess, made by putting other elements into a structure that a learned potential had relaxed, and scaling its cell"}, "ground_state": {"method": "r²SCAN", "program": "dft", "energy_above_hull_meV_per_atom": 204, "magnetic_order": "none"}, "notes_on_the_results": {"notes": ["The plasma frequency is 4.37 eV in the ab plane and 4.21 along c, with a root mean square of 4.32. On their own k-mesh, these sums have 0.31 states per eV and atom at the Fermi level.", "The resistivity times λ is 17.4 × 10⁻¹⁶ Ω m² in the ab plane and 18.7 along c, with a harmonic mean of 17.8."]}, "run_times": {"this_property": ["r²SCAN single point with band energies, 2 runs (7 atoms, 360 k-points): 23 s (bands at 75 k-points) and 35 s (bands at 163 k-points) on 4 vCPUs (AMD EPYC).", "r²SCAN single point with band energies, 5 runs (7 atoms, 360 k-points): from 16 s (bands at 320 k-points) to 30 s (bands at 1,063 k-points) on 16 vCPUs (AMD EPYC), summing to 1.8 min.", "BoltzTraP2, band interpolation and Boltzmann transport, 4 runs (7 atoms, 4 bands): from 6 s (75 irreducible k-points) to 13 s (1,063 irreducible k-points) on 4 vCPUs (AMD EPYC), summing to 32 s.", "Together these used 34 vCPU-minutes."]}}